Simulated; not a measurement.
{"material": "Pbcn W₂C(101) on F-43m AlSb(110)", "family": "metals on semiconductors and insulators", "design": {"substrate": "AlSb", "film": "W2C", "fit": 1}, "method": "One abrupt interface between two stoichiometric slabs in vacuum, at 0 K, with the film strained to the substrate. Indices are on the axes of each space group's standard setting. Each crystal was relaxed beforehand in r²SCAN+rVV10 in VASP. The learned potential PET-MAD ranked its faces and endings, and with D3 chose the arrangement, and but for magnetic metals and some other magnets set the film's thinning and inner displacements and each slab's far face, which DFT holds as they are. r²SCAN+rVV10 in our DFT code (PAW, 480 eV, dipole correction) relaxed up to 6 Å on each side of the interface, and the same atoms of each slab alone, for up to three pairs of endings. The values are those of the pair with the highest work of separation less the cost of its two cuts, which is the potential's less what the bare slabs gain in DFT. Band edges are those of the unstrained bulk crystals in HSE06, plus any spin–orbit shift from r²SCAN in VASP, lined up by the atoms' potentials in each slab's middle, and followed to the interface along any field there.", "check_against_measurements": {"summary": "The barriers were compared with published measurements on 249 pairs, whatever face was measured and with a pair's two barriers related by its measured gap, and were 0.45 eV off for electrons and 0.53 for holes (root mean square), with the largest misses on wide gaps. Their differences between two substrates under one metal beat predicting none, though for electrons only narrowly without the gaps of over 5 eV, but those between two metals on one substrate didn't: they were 0.44 eV off against 0.38, though 70% of those measured at 0.2 eV or more had the right sign. The works were compared with those of 62 pairs, mostly from liquid drops on ceramics or glass and then raised by 28% (the median by which the solid metals' calculated surface energies exceed their liquids' measured surface tensions), and were 0.76 J/m² too high on average, most of all on nitrides, SiC and diamond, and their differences were worse than predicting none (1.04 against 0.54 J/m²). The dipole is unchecked. Where two metals' barriers were calculated to differ by 0.65 eV or more, the measured difference was typically a third of that, so a ranking of metals is the calculation's, and may not hold in real contacts. The 25 electron barriers that were calculated at 0.6 eV or less, with 1.5 eV or more for holes, were 0.5 eV too low on average. About a fifth of the library was added after this comparison: most of its magnets, ordered alloys and semimetals, every crystal of over 24 atoms, and those with Pr, Nd or a noble gas. Eleven electron barriers with those metals, seven of them Cr's, were then 0.77 eV off, or 0.43 without Cr on BN, which was 2.2 eV too low. Three more were stopped unfinished.", "properties": {"electron barrier": {"bar": "missed, with an error in a change of substrate of 0.63 eV, against a bar of 0.40 and 1.31 for predicting no change", "least_change_taken_as_resolved": "0.65 eV"}, "hole barrier": {"bar": "missed, with an error in a change of substrate of 0.80 eV, against a bar of 0.40 and 1.71 for predicting no change", "least_change_taken_as_resolved": "0.8 eV"}}, "failed": {"a barrier's change between two metals on one substrate": "an error of 0.44 eV, against a bar of 0.40 and 0.38 for predicting no change", "work of separation": "an error in a change of 1.04 J/m², against a bar of 0.45 and 0.54 for predicting no change"}}, "known_limit": "Against measurements of liquid metals on crystals with a gap, this method's works of separation did worse than predicting no change. They are those of ideal, clean faces, and can be many times the measured ones, above all on diamond, SiC and nitrides. Our DFT code often warns that a k-mesh, which is shifted off Γ, lacks the crystal's symmetry. For 107 bulk crystals with that warning, the HSE06 gaps were within 0.1 eV of VASP's. Its effect on the slabs is untested.", "warnings": ["Nothing tests how far the two crystals would react in time, or whether this interface could be grown. Other faces, endings or oxygen contents can give very different values."], "caution": "Some of these results are doubtful; see the notes after them.", "substrate": {"formula": "AlSb", "space_group": "F-43m", "lattice_lengths_A": [6.165, 6.165, 6.165], "face": "(110)", "cells_in_the_ending": 1, "outer_planes_before_relaxing": "AlSb, AlSb at 2.2 Å", "on_the_relaxed_bare_face": "each element's outermost atom lies at a depth of 0.0 Å for Sb and 0.8 Å for Al", "hse06_gap_eV": 1.55, "r2scan_rvv10_gap_without_spin_orbit_coupling_eV": 1.45, "spin_orbit_coupling_included": true, "bare_ionisation_energy_eV": 5.07, "bare_electron_affinity_eV": 3.51}, "film": {"formula": "W2C", "space_group": "Pbcn", "lattice_lengths_A": [4.705, 6.063, 5.194], "face": "(101)", "cells_in_the_ending": 1, "outer_planes_before_relaxing": "W, W₂ at 1.2 Å, WC₂ at 1.5 Å, W at 1.7 Å (the cut goes through a plane of W₂, and leaves it partly filled, with W)", "on_the_relaxed_bare_face": "each element's outermost atom lies at a depth of 0.0 Å for W and 0.7 Å for C", "note": "The lattice lengths are the unstrained crystal's, and the bare levels the strained film's.", "bare_work_function_eV": 4.27}, "fit": "3 cells of W₂C(101) on 5 of AlSb(110), with [010] along [001], in 134.4 Å² and 236 atoms; the film is strained by +3.7% and +1.7% in the plane and −1.8% along its normal", "values": {"electron_barrier_eV": 0.72, "hole_barrier_eV": 0.84, "work_of_separation_J_per_m2": 2.36, "shortest_distance_across_A": 2.03, "interface_dipole_eV": 0.03}, "standard_errors": {}, "definitions": {"electron_barrier_eV": "The substrate's conduction edge less the Fermi level.", "hole_barrier_eV": "The Fermi level less the substrate's valence edge.", "work_of_separation_J_per_m2": "The energy to part the interface into two relaxed slabs, with the film still strained.", "shortest_distance_across_A": "The shortest distance between an atom of the substrate and one of the film.", "interface_dipole_eV": "How far joining raises the film's levels against the substrate's, from where a common vacuum level puts them."}, "search": ["the learned potential PET-MAD, with D3's dispersion, relaxed 48 placings of 3 pairs of endings, and has a work of separation of 2.46 J/m² for this one", "AlSb ends, before relaxing and in one cell of its face, in AlSb, AlSb at 2.2 Å", "W₂C ends, before relaxing and in one cell of its face, in W, W₂ at 1.2 Å, WC₂ at 1.5 Å, W at 1.7 Å (the cut goes through a plane of W₂, and leaves it partly filled, with W)"], "other_endings": ["in the same DFT with W₂C ending in W₂, WC₂ at 0.4 Å, W at 0.6 Å, W₂ at 1.8 Å, which ranks 0.09 J/m² behind: electron barrier 0.98 eV, hole barrier 0.58 eV, dipole −0.01 eV and work of separation 2.22 J/m², with a bare work function of 4.48 eV for W₂C and C–Al nearest across (its joined cell's furthest atom, of Sb, moved 2.61 Å; less sure, for a rearranged joined cell and the start of a reaction or of mixing)", "in the same DFT with W₂C ending in WC₂, W₂ at 0.5 Å, W₂ at 1.7 Å, WC₂ at 2.1 Å (the cut goes through a plane of W₂C₂, and leaves it partly filled, with WC₂), which ranks 0.44 J/m² behind: electron barrier 0.93 eV, hole barrier 0.63 eV, dipole +0.11 eV and work of separation 1.94 J/m², with a bare work function of 4.55 eV for W₂C and C–Al nearest across (its joined cell's furthest atom, of Al, moved 0.84 Å)"], "bonding": "shortest distance across 2.03 Å (C–Al, the film's atom first); contacts within 1.17 times their covalent radii and 0.7 Å of both atoms' shortest: C–Al 3.7 per nm² at 2.03–2.06 Å, W–Al 8.2 per nm² at 2.59–3.02 Å, W–Sb 12.7 per nm² at 2.68–3.20 Å", "structure": {"cell_A": [[0.0, 6.165, 0.0], [-21.797, 0.0, 0.0], [0.0, 0.0, 48.0]], "symbols": "Al Sb Al Sb Al Sb Al Sb Al Sb Al Sb Al Sb Al Sb Al Sb Al Sb Al Sb Al Sb Al Sb Al Sb Al Sb Al Sb Al Sb Al Sb Al Sb Al Sb Al Sb Al Sb Al Sb Al Sb Al Sb Al Sb Al Sb Al Sb Al Sb Al Sb Al Sb Al Sb Al Sb Al Sb Al Sb Al Sb Al Sb Al Sb Al Sb Al Sb Al Sb Al Sb Al Sb Al Sb Al Sb Al Sb Al Sb Al Sb Al Sb Al Sb Al Sb Al Sb Al Sb Al Sb Al Sb W C C W W W W C C W W W W C C W W W W C C W W W W C C W W W W C C W W W W C C W W W W C C W W W W C C W W W W C C W W W W C C W W W W C C W W W W C C W W W W C C W W W W C C W W W W C C W W W W C C W W W W C C W W W W C C W W W W C C W W W W C C W W W", "substrate_atoms": 110, "positions_from_the_learned_potential_A": [[-17.44, 0.49, 7.62], [-15.26, 1.73, 6.81], [-15.26, 3.06, 9.14], [-17.44, 4.61, 9.28], [-17.44, 0.02, 11.44], [-15.26, 1.57, 11.39], [-15.26, 3.08, 13.59], [-17.44, 4.62, 13.59], [-17.44, 0.0, 15.77], [-15.26, 1.54, 15.77], [-15.26, 3.08, 17.95], [-17.44, 4.62, 17.95], [-17.44, 0.0, 20.13], [-15.26, 1.54, 20.13], [-15.26, 3.08, 22.31], [-17.44, 4.62, 22.31], [-17.44, 6.1, 24.48], [-15.28, 1.43, 24.32], [-15.24, 3.16, 26.24], [-17.47, 4.54, 26.65], [-17.62, 0.27, 28.63], [-15.44, 1.65, 28.37], [-13.08, 0.49, 7.62], [-10.9, 1.73, 6.81], [-10.9, 3.06, 9.14], [-13.08, 4.61, 9.28], [-13.08, 0.02, 11.44], [-10.9, 1.57, 11.39], [-10.9, 3.08, 13.59], [-13.08, 4.62, 13.59], [-13.08, 0.0, 15.77], [-10.9, 1.54, 15.77], [-10.9, 3.08, 17.95], [-13.08, 4.62, 17.95], [-13.08, 0.0, 20.13], [-10.9, 1.54, 20.13], [-10.9, 3.08, 22.31], [-13.08, 4.62, 22.31], [-13.0, 0.11, 24.39], [-10.81, 1.6, 24.57], [-10.79, 3.19, 26.76], [-13.06, 4.6, 26.41], [-13.62, 5.55, 28.78], [-12.3, 1.87, 28.71], [-8.73, 0.49, 7.62], [-6.54, 1.73, 6.81], [-6.54, 3.06, 9.14], [-8.72, 4.61, 9.28], [-8.72, 0.02, 11.44], [-6.54, 1.57, 11.39], [-6.54, 3.08, 13.59], [-8.72, 4.62, 13.59], [-8.72, 0.0, 15.77], [-6.54, 1.54, 15.77], [-6.54, 3.08, 17.95], [-8.72, 4.62, 17.95], [-8.72, 0.0, 20.13], [-6.54, 1.54, 20.13], [-6.54, 3.08, 22.31], [-8.72, 4.62, 22.31], [-8.73, 6.08, 24.62], [-6.56, 1.52, 24.54], [-6.55, 3.08, 26.72], [-8.64, 4.78, 27.06], [-9.74, 1.53, 29.33], [-6.37, 1.49, 28.96], [-4.37, 0.49, 7.62], [-2.18, 1.73, 6.81], [-2.18, 3.06, 9.14], [-4.36, 4.61, 9.28], [-4.36, 0.02, 11.44], [-2.18, 1.57, 11.39], [-2.18, 3.08, 13.59], [-4.36, 4.62, 13.59], [-4.36, 0.0, 15.77], [-2.18, 1.54, 15.77], [-2.18, 3.08, 17.95], [-4.36, 4.62, 17.95], [-4.36, 0.0, 20.13], [-2.18, 1.54, 20.13], [-2.18, 3.08, 22.31], [-4.36, 4.62, 22.31], [-4.39, 6.1, 24.59], [-2.26, 1.54, 24.46], [-2.22, 3.15, 26.58], [-4.38, 4.66, 26.92], [-3.41, 1.67, 29.56], [-1.04, 1.49, 28.33], [-0.01, 0.49, 7.62], [-19.62, 1.73, 6.81], [-19.62, 3.06, 9.14], [-21.8, 4.61, 9.28], [-0.0, 0.02, 11.44], [-19.62, 1.57, 11.39], [-19.62, 3.08, 13.59], [-21.8, 4.62, 13.59], [0.0, 0.0, 15.77], [-19.62, 1.54, 15.77], [-19.62, 3.08, 17.95], [0.0, 4.62, 17.95], [-21.8, 0.0, 20.13], [-19.62, 1.54, 20.13], [-19.62, 3.08, 22.31], [-21.8, 4.62, 22.31], [-0.06, 0.08, 24.38], [-19.6, 1.43, 24.36], [-19.65, 3.07, 26.34], [-21.75, 4.58, 26.4], [-21.1, 5.51, 28.77], [-19.62, 1.93, 28.74], [-17.18, 6.06, 40.95], [-18.77, 4.8, 41.19], [-15.09, 0.05, 41.02], [-20.32, 6.15, 40.66], [-19.99, 3.31, 40.49], [-15.08, 4.53, 39.64], [-15.18, 1.53, 39.51], [-16.61, 3.04, 39.45], [-13.0, 1.53, 39.33], [-18.06, 1.53, 39.14], [-18.02, 4.56, 39.09], [-13.19, 3.06, 37.91], [-13.15, 6.14, 37.87], [-14.66, 4.61, 37.62], [-18.28, 6.16, 37.64], [-16.13, 0.02, 37.38], [-16.13, 3.08, 37.29], [-18.4, 4.59, 36.21], [-18.41, 1.51, 36.16], [-19.9, 3.07, 35.91], [-16.25, 1.5, 35.91], [-14.1, 1.52, 35.65], [-14.12, 4.6, 35.6], [-16.39, 3.07, 34.51], [-16.41, 0.01, 34.43], [-17.89, 4.59, 34.22], [-14.24, 0.01, 34.19], [-19.35, 6.16, 33.91], [-19.34, 3.04, 33.88], [-14.34, 4.63, 32.77], [-14.35, 1.48, 32.67], [-15.83, 3.03, 32.54], [-19.49, 1.5, 32.39], [-17.33, 1.44, 32.2], [-17.34, 4.58, 32.2], [-19.77, 3.22, 31.15], [-19.64, 6.03, 31.01], [-13.88, 4.62, 30.61], [-17.56, 6.03, 30.63], [-15.44, 6.14, 30.65], [-15.4, 3.16, 30.58], [-17.69, 3.97, 29.66], [-9.91, 6.06, 40.95], [-11.51, 4.8, 41.19], [-7.82, 0.05, 41.02], [-13.05, 6.15, 40.66], [-12.73, 3.31, 40.49], [-7.82, 4.53, 39.64], [-7.92, 1.53, 39.51], [-9.35, 3.04, 39.45], [-5.73, 1.53, 39.33], [-10.79, 1.53, 39.14], [-10.76, 4.56, 39.09], [-5.92, 3.06, 37.91], [-5.88, 6.14, 37.87], [-7.4, 4.61, 37.62], [-11.01, 6.16, 37.64], [-8.86, 0.02, 37.38], [-8.86, 3.08, 37.29], [-11.14, 4.59, 36.21], [-11.15, 1.51, 36.16], [-12.64, 3.07, 35.91], [-8.98, 1.5, 35.91], [-6.83, 1.52, 35.65], [-6.86, 4.6, 35.6], [-9.12, 3.06, 34.5], [-9.16, 6.16, 34.44], [-10.62, 4.59, 34.21], [-6.99, 6.16, 34.21], [-12.08, 0.0, 33.92], [-12.08, 3.05, 33.88], [-7.1, 4.59, 32.8], [-7.13, 1.46, 32.72], [-8.58, 3.02, 32.49], [-12.17, 1.52, 32.41], [-10.01, 1.39, 32.24], [-10.09, 4.59, 32.2], [-12.38, 3.23, 31.1], [-12.27, 6.09, 31.02], [-6.6, 4.62, 30.62], [-10.2, 6.07, 30.59], [-8.06, 6.12, 30.62], [-8.08, 3.16, 30.53], [-10.31, 4.2, 29.56], [-2.65, 6.06, 40.95], [-4.24, 4.8, 41.19], [-0.56, 0.05, 41.02], [-5.79, 6.15, 40.66], [-5.46, 3.31, 40.49], [-0.55, 4.53, 39.64], [-0.65, 1.53, 39.51], [-2.08, 3.04, 39.45], [-20.26, 1.53, 39.33], [-3.52, 1.53, 39.14], [-3.49, 4.56, 39.09], [-20.45, 3.06, 37.91], [-20.41, 6.14, 37.87], [-0.13, 4.61, 37.62], [-3.75, 6.16, 37.64], [-1.59, 0.02, 37.38], [-1.6, 3.08, 37.29], [-3.87, 4.59, 36.21], [-3.88, 1.51, 36.16], [-5.37, 3.07, 35.91], [-1.72, 1.5, 35.91], [-21.36, 1.52, 35.65], [-21.39, 4.6, 35.6], [-1.85, 3.08, 34.51], [-1.88, 0.0, 34.46], [-3.36, 4.6, 34.24], [-21.51, 0.01, 34.19], [-4.84, 6.16, 33.93], [-4.85, 3.08, 33.86], [-21.67, 4.62, 32.78], [-21.66, 1.5, 32.68], [-1.36, 3.06, 32.51], [-4.99, 1.54, 32.45], [-2.83, 1.48, 32.29], [-2.86, 4.63, 32.24], [-5.15, 3.18, 31.02], [-5.16, 6.07, 31.12], [-21.28, 4.6, 30.6], [-3.1, 6.14, 30.69], [-1.0, 0.0, 30.72], [-1.04, 3.21, 30.51], [-3.21, 4.4, 29.56]], "relaxed_positions_A": [[-17.44, 0.49, 7.62], [-15.26, 1.73, 6.81], [-15.26, 3.06, 9.14], [-17.44, 4.61, 9.28], [-17.44, 0.02, 11.44], [-15.26, 1.57, 11.39], [-15.26, 3.08, 13.59], [-17.44, 4.62, 13.59], [-17.44, 0.0, 15.77], [-15.26, 1.54, 15.77], [-15.26, 3.08, 17.95], [-17.44, 4.62, 17.95], [-17.44, 0.0, 20.13], [-15.26, 1.54, 20.13], [-15.26, 3.08, 22.31], [-17.44, 4.62, 22.31], [-17.44, 6.09, 24.51], [-15.26, 1.41, 24.31], [-15.19, 3.12, 26.25], [-17.43, 4.51, 26.68], [-17.72, 0.27, 28.67], [-15.58, 1.66, 28.39], [-13.08, 0.49, 7.62], [-10.9, 1.73, 6.81], [-10.9, 3.06, 9.14], [-13.08, 4.61, 9.28], [-13.08, 0.02, 11.44], [-10.9, 1.57, 11.39], [-10.9, 3.08, 13.59], [-13.08, 4.62, 13.59], [-13.08, 0.0, 15.77], [-10.9, 1.54, 15.77], [-10.9, 3.08, 17.95], [-13.08, 4.62, 17.95], [-13.08, 0.0, 20.13], [-10.9, 1.54, 20.13], [-10.9, 3.08, 22.31], [-13.08, 4.62, 22.31], [-12.98, 0.09, 24.41], [-10.81, 1.6, 24.57], [-10.75, 3.14, 26.8], [-13.02, 4.59, 26.46], [-13.68, 5.45, 28.84], [-12.37, 1.9, 28.74], [-8.73, 0.49, 7.62], [-6.54, 1.73, 6.81], [-6.54, 3.06, 9.14], [-8.72, 4.61, 9.28], [-8.72, 0.02, 11.44], [-6.54, 1.57, 11.39], [-6.54, 3.08, 13.59], [-8.72, 4.62, 13.59], [-8.72, 0.0, 15.77], [-6.54, 1.54, 15.77], [-6.54, 3.08, 17.95], [-8.72, 4.62, 17.95], [-8.72, 0.0, 20.13], [-6.54, 1.54, 20.13], [-6.54, 3.08, 22.31], [-8.72, 4.62, 22.31], [-8.72, 6.07, 24.63], [-6.57, 1.54, 24.56], [-6.53, 3.09, 26.77], [-8.64, 4.8, 27.09], [-9.77, 1.54, 29.38], [-6.34, 1.52, 29.04], [-4.37, 0.49, 7.62], [-2.18, 1.73, 6.81], [-2.18, 3.06, 9.14], [-4.36, 4.61, 9.28], [-4.36, 0.02, 11.44], [-2.18, 1.57, 11.39], [-2.18, 3.08, 13.59], [-4.36, 4.62, 13.59], [-4.36, 0.0, 15.77], [-2.18, 1.54, 15.77], [-2.18, 3.08, 17.95], [-4.36, 4.62, 17.95], [-4.36, 0.0, 20.13], [-2.18, 1.54, 20.13], [-2.18, 3.08, 22.31], [-4.36, 4.62, 22.31], [-4.4, 6.11, 24.58], [-2.26, 1.55, 24.47], [-2.24, 3.1, 26.65], [-4.37, 4.71, 26.94], [-3.36, 1.76, 29.63], [-0.97, 1.48, 28.36], [-0.01, 0.49, 7.62], [-19.62, 1.73, 6.81], [-19.62, 3.06, 9.14], [-21.8, 4.61, 9.28], [-0.0, 0.02, 11.44], [-19.62, 1.57, 11.39], [-19.62, 3.08, 13.59], [-21.8, 4.62, 13.59], [0.0, 0.0, 15.77], [-19.62, 1.54, 15.77], [-19.62, 3.08, 17.95], [0.0, 4.62, 17.95], [-21.8, 0.0, 20.13], [-19.62, 1.54, 20.13], [-19.62, 3.08, 22.31], [-21.8, 4.62, 22.31], [-0.06, 0.07, 24.42], [-19.6, 1.41, 24.35], [-19.62, 3.07, 26.33], [-21.76, 4.56, 26.45], [-20.99, 5.4, 28.84], [-19.58, 2.04, 28.77], [-17.15, 6.11, 40.99], [-18.75, 4.85, 41.23], [-15.06, 0.1, 41.06], [-20.29, 6.2, 40.69], [-19.97, 3.36, 40.53], [-15.06, 4.58, 39.68], [-15.16, 1.58, 39.55], [-16.59, 3.09, 39.48], [-12.97, 1.58, 39.37], [-18.03, 1.58, 39.18], [-18.0, 4.61, 39.13], [-13.16, 3.11, 37.95], [-13.12, 6.19, 37.9], [-14.64, 4.67, 37.66], [-18.25, 6.21, 37.68], [-16.1, 0.07, 37.42], [-16.1, 3.13, 37.33], [-18.38, 4.65, 36.25], [-18.39, 1.56, 36.2], [-19.88, 3.13, 35.95], [-16.22, 1.55, 35.95], [-14.07, 1.58, 35.68], [-14.1, 4.65, 35.64], [-16.44, 3.12, 34.54], [-16.41, 0.04, 34.46], [-17.9, 4.65, 34.23], [-14.25, 0.08, 34.22], [-19.38, 6.2, 33.98], [-19.34, 3.1, 33.9], [-14.36, 4.67, 32.8], [-14.34, 1.54, 32.68], [-15.84, 3.08, 32.57], [-19.48, 1.54, 32.44], [-17.32, 1.48, 32.26], [-17.34, 4.64, 32.2], [-19.75, 3.28, 31.19], [-19.65, 6.08, 31.08], [-13.88, 4.62, 30.71], [-17.54, 6.08, 30.67], [-15.4, 6.21, 30.72], [-15.39, 3.17, 30.6], [-17.67, 4.05, 29.66], [-9.89, 6.11, 40.99], [-11.48, 4.85, 41.23], [-7.8, 0.1, 41.06], [-13.03, 6.2, 40.69], [-12.7, 3.36, 40.53], [-7.79, 4.58, 39.68], [-7.89, 1.58, 39.55], [-9.32, 3.09, 39.48], [-5.71, 1.58, 39.37], [-10.76, 1.58, 39.18], [-10.73, 4.61, 39.13], [-5.9, 3.11, 37.95], [-5.86, 6.19, 37.9], [-7.37, 4.67, 37.66], [-10.99, 6.21, 37.68], [-8.84, 0.07, 37.42], [-8.84, 3.13, 37.33], [-11.11, 4.65, 36.25], [-11.12, 1.56, 36.2], [-12.61, 3.13, 35.95], [-8.96, 1.55, 35.95], [-6.8, 1.58, 35.68], [-6.83, 4.65, 35.64], [-9.16, 3.12, 34.53], [-9.15, 6.18, 34.48], [-10.63, 4.63, 34.22], [-6.99, 6.22, 34.24], [-12.1, 0.02, 33.97], [-12.06, 3.09, 33.91], [-7.14, 4.63, 32.83], [-7.11, 1.52, 32.75], [-8.6, 3.05, 32.51], [-12.17, 1.54, 32.45], [-10.01, 1.43, 32.27], [-10.08, 4.67, 32.18], [-12.37, 3.21, 31.13], [-12.31, 6.14, 31.05], [-6.62, 4.64, 30.64], [-10.22, 6.1, 30.57], [-8.06, 6.16, 30.72], [-8.1, 3.19, 30.56], [-10.32, 4.2, 29.59], [-2.62, 6.11, 40.99], [-4.22, 4.85, 41.23], [-0.53, 0.1, 41.06], [-5.76, 6.2, 40.69], [-5.44, 3.36, 40.53], [-0.53, 4.58, 39.68], [-0.62, 1.58, 39.55], [-2.06, 3.09, 39.48], [-20.24, 1.58, 39.37], [-3.5, 1.58, 39.18], [-3.47, 4.61, 39.13], [-20.43, 3.11, 37.95], [-20.39, 6.19, 37.9], [-0.11, 4.67, 37.66], [-3.72, 6.21, 37.68], [-1.57, 0.07, 37.42], [-1.57, 3.13, 37.33], [-3.85, 4.65, 36.25], [-3.86, 1.56, 36.2], [-5.35, 3.13, 35.95], [-1.69, 1.55, 35.95], [-21.34, 1.58, 35.68], [-21.36, 4.65, 35.64], [-1.9, 3.14, 34.56], [-1.87, 0.02, 34.5], [-3.38, 4.65, 34.25], [-21.52, 0.07, 34.22], [-4.86, 6.19, 34.0], [-4.85, 3.13, 33.89], [-21.7, 4.65, 32.8], [-21.65, 1.55, 32.7], [-1.36, 3.08, 32.54], [-4.99, 1.56, 32.5], [-2.85, 1.51, 32.32], [-2.85, 4.7, 32.23], [-5.15, 3.25, 31.09], [-5.16, 6.07, 31.2], [-21.31, 4.62, 30.69], [-3.09, 6.17, 30.68], [-0.96, 0.07, 30.76], [-1.07, 3.25, 30.53], [-3.2, 4.44, 29.57]], "largest_force_eV_per_A": 0.066}, "notes_on_the_results": {"warnings": ["The joined cell has rearranged, moving an atom of Al in AlSb by 2.2 Å, and another search could end elsewhere."]}, "run_times": ["structure search with the learned potential PET-MAD and D3 (236 atoms): 408 s on 16 vCPUs (Intel Xeon).", "r²SCAN+rVV10 potentials and edges of a bulk crystal in our DFT code (2 atoms): 8 s on 16 vCPUs (AMD EPYC).", "HSE06 band edges of a bulk crystal in our DFT code (2 atoms): 15 s on 16 vCPUs (AMD EPYC).", "r²SCAN+rVV10 relaxation of a slab in our DFT code, 3 runs (236 atoms): 1,229 to 1,638 s each on 60 vCPUs (AMD EPYC, Intel Xeon).", "r²SCAN+rVV10 single point of a slab in our DFT code, 3 runs (236 atoms): 396 to 554 s each on 60 vCPUs (AMD EPYC, Intel Xeon).", "r²SCAN+rVV10 relaxation of a slab in our DFT code, 4 runs (110 to 126 atoms): 122 to 597 s each on 16 vCPUs (AMD EPYC).", "r²SCAN+rVV10 single point of a slab in our DFT code, 4 runs (110 to 126 atoms): 155 to 198 s each on 16 vCPUs (AMD EPYC, Intel Xeon)."]}